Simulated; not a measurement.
{"material": "P6₃/mmc Ti₃SiC₂(0001) on P2/c ScNbO₄(010)", "family": "metals on semiconductors and insulators", "design": {"substrate": "ScNbO4", "film": "Ti3SiC2", "fit": 1}, "method": "One abrupt interface between two stoichiometric slabs in vacuum, at 0 K, with the film strained to the substrate. Indices are on the axes of each space group's standard setting. Each crystal was relaxed beforehand in r²SCAN+rVV10 in VASP. The learned potential PET-MAD ranked its faces and endings, and with D3 chose the arrangement, and but for magnetic metals and some other magnets set the film's thinning and inner displacements and each slab's far face, which DFT holds as they are. r²SCAN+rVV10 in our DFT code (PAW, 480 eV, dipole correction) relaxed up to 6 Å on each side of the interface, and the same atoms of each slab alone, for up to three pairs of endings. The values are those of the pair with the highest work of separation less the cost of its two cuts, which is the potential's less what the bare slabs gain in DFT. Band edges are those of the unstrained bulk crystals in HSE06, plus any spin–orbit shift from r²SCAN in VASP, lined up by the atoms' potentials in each slab's middle, and followed to the interface along any field there.", "check_against_measurements": {"summary": "The barriers were compared with published measurements on 249 pairs, whatever face was measured and with a pair's two barriers related by its measured gap, and were 0.45 eV off for electrons and 0.53 for holes (root mean square), with the largest misses on wide gaps. Their differences between two substrates under one metal beat predicting none, though for electrons only narrowly without the gaps of over 5 eV, but those between two metals on one substrate didn't: they were 0.44 eV off against 0.38, though 70% of those measured at 0.2 eV or more had the right sign. The works were compared with those of 62 pairs, mostly from liquid drops on ceramics or glass and then raised by 28% (the median by which the solid metals' calculated surface energies exceed their liquids' measured surface tensions), and were 0.76 J/m² too high on average, most of all on nitrides, SiC and diamond, and their differences were worse than predicting none (1.04 against 0.54 J/m²). The dipole is unchecked. Where two metals' barriers were calculated to differ by 0.65 eV or more, the measured difference was typically a third of that, so a ranking of metals is the calculation's, and may not hold in real contacts. The 25 electron barriers that were calculated at 0.6 eV or less, with 1.5 eV or more for holes, were 0.5 eV too low on average. About a fifth of the library was added after this comparison: most of its magnets, ordered alloys and semimetals, every crystal of over 24 atoms, and those with Pr, Nd or a noble gas. Eleven electron barriers with those metals, seven of them Cr's, were then 0.77 eV off, or 0.43 without Cr on BN, which was 2.2 eV too low. Three more were stopped unfinished.", "properties": {"electron barrier": {"bar": "missed, with an error in a change of substrate of 0.63 eV, against a bar of 0.40 and 1.31 for predicting no change", "least_change_taken_as_resolved": "0.65 eV"}, "hole barrier": {"bar": "missed, with an error in a change of substrate of 0.80 eV, against a bar of 0.40 and 1.71 for predicting no change", "least_change_taken_as_resolved": "0.8 eV"}}, "failed": {"a barrier's change between two metals on one substrate": "an error of 0.44 eV, against a bar of 0.40 and 0.38 for predicting no change", "work of separation": "an error in a change of 1.04 J/m², against a bar of 0.45 and 0.54 for predicting no change"}}, "known_limit": "Against measurements of liquid metals on crystals with a gap, this method's works of separation did worse than predicting no change. They are those of ideal, clean faces, and can be many times the measured ones, above all on diamond, SiC and nitrides.", "warnings": ["Nothing tests how far the two crystals would react in time, or whether this interface could be grown. Other faces, endings or oxygen contents can give very different values."], "caution": "Some of these results are doubtful; see the notes after them.", "substrate": {"formula": "ScNbO4", "space_group": "P2/c", "lattice_lengths_A": [4.818, 5.673, 5.089], "face": "(010)", "cells_in_the_ending": 1, "outer_planes_before_relaxing": "O₂, Sc at 0.4 Å, Nb at 1.2 Å, O₂ at 1.6 Å", "on_the_relaxed_bare_face": "each element's outermost atom lies at a depth of 0.0 Å for O, 0.6 Å for Sc and 1.1 Å for Nb", "hse06_gap_eV": 5.14, "r2scan_rvv10_gap_without_spin_orbit_coupling_eV": 4.0, "spin_orbit_coupling_included": true, "bare_ionisation_energy_eV": 8.05, "bare_electron_affinity_eV": 2.92}, "film": {"formula": "Ti3SiC2", "space_group": "P6_3/mmc", "lattice_lengths_A": [3.066, 3.066, 17.651], "face": "(0001)", "cells_in_the_ending": 1, "outer_planes_before_relaxing": "Ti, C at 1.1 Å, Ti at 2.4 Å", "on_the_relaxed_bare_face": "each element's outermost atom lies at a depth of 0.0 Å for Ti, 1.0 Å for C and 6.7 Å for Si", "note": "The lattice lengths are the unstrained crystal's, and the bare levels the strained film's.", "bare_work_function_eV": 4.8}, "fit": "6 cells of Ti₃SiC₂(0001) on 2 of ScNbO₄(010), with [1-100] along [001], in 49.0 Å² and 168 atoms; the film is strained by +4.9% and −4.3% in the plane and −0.2% along its normal", "values": {"electron_barrier_eV": 0.62, "hole_barrier_eV": 4.51, "work_of_separation_J_per_m2": 2.65, "shortest_distance_across_A": 1.94, "interface_dipole_eV": 1.26}, "standard_errors": {}, "definitions": {"electron_barrier_eV": "The substrate's conduction edge less the Fermi level.", "hole_barrier_eV": "The Fermi level less the substrate's valence edge.", "work_of_separation_J_per_m2": "The energy to part the interface into two relaxed slabs, with the film still strained.", "shortest_distance_across_A": "The shortest distance between an atom of the substrate and one of the film.", "interface_dipole_eV": "How far joining raises the film's levels against the substrate's, from where a common vacuum level puts them."}, "search": ["the learned potential PET-MAD, with D3's dispersion, relaxed 32 placings of 2 pairs of endings, and has a work of separation of 3.07 J/m² for this one", "ScNbO₄ ends, before relaxing and in one cell of its face, in O₂, Sc at 0.4 Å, Nb at 1.2 Å, O₂ at 1.6 Å", "Ti₃SiC₂ ends, before relaxing and in one cell of its face, in Ti, C at 1.1 Å, Ti at 2.4 Å"], "other_endings": [], "bonding": "shortest distance across 1.94 Å (Ti–O, the film's atom first); contacts within 1.17 times their covalent radii and 0.7 Å of both atoms' shortest: Ti–O 20.4 per nm² at 1.94–2.31 Å, Ti–Nb 2.0 per nm² at 2.70 Å", "structure": {"cell_A": [[0.102, 5.088, 0.0], [-9.635, 0.0, 0.0], [0.0, 0.0, 51.84]], "symbols": "O O Sc Nb O O O O Nb Sc O O O O Sc Nb O O O O Nb Sc O O O O Sc Nb O O O O Nb Sc O O O O Sc Nb O O O O Nb Sc O O O O Sc Nb O O O O Nb Sc O O O O Sc Nb O O O O Nb Sc O O O O Sc Nb O O O O Nb Sc O O O O Sc Nb O O O O Nb Sc O O Si Ti C Ti C Ti Si Ti C Ti C Ti Si Ti C Ti C Ti Si Ti C Ti C Ti Si Ti C Ti C Ti Si Ti C Ti C Ti Si Ti C Ti C Ti Si Ti C Ti C Ti Si Ti C Ti C Ti Si Ti C Ti C Ti Si Ti C Ti C Ti Si Ti C Ti C Ti", "substrate_atoms": 96, "positions_from_the_learned_potential_A": [[-3.47, 4.84, 6.57], [-1.2, 2.81, 6.57], [-4.8, 1.28, 7.23], [-2.34, 3.82, 7.63], [-3.46, 2.3, 8.21], [-1.32, 0.25, 8.21], [-1.28, 2.81, 9.35], [-3.4, 4.83, 9.34], [-2.38, 1.28, 9.85], [-9.56, 3.82, 10.54], [-1.13, 0.46, 10.98], [-3.64, 2.09, 10.98], [-3.59, 4.61, 12.23], [-1.08, 3.02, 12.23], [-4.79, 1.27, 12.63], [-2.33, 3.82, 13.38], [-3.42, 2.23, 13.83], [-1.35, 0.31, 13.83], [-1.3, 2.86, 15.02], [-3.37, 4.78, 15.02], [-2.38, 1.27, 15.47], [0.08, 3.82, 16.23], [-1.13, 0.47, 16.62], [-3.64, 2.07, 16.62], [-3.59, 4.61, 17.91], [-1.08, 3.02, 17.91], [-4.79, 1.27, 18.3], [-2.33, 3.82, 19.06], [-3.42, 2.23, 19.5], [-1.35, 0.31, 19.5], [-1.3, 2.86, 20.7], [-3.37, 4.78, 20.7], [-2.38, 1.27, 21.14], [0.08, 3.82, 21.9], [-1.13, 0.47, 22.29], [-3.64, 2.07, 22.29], [-3.54, 4.72, 23.61], [-1.13, 2.88, 23.34], [-4.87, 1.28, 23.91], [-2.35, 3.59, 24.51], [-3.76, 2.5, 25.18], [-1.17, 4.82, 25.39], [-1.29, 2.18, 25.8], [-2.73, 4.17, 27.43], [-2.05, 0.9, 27.12], [-0.01, 3.42, 26.74], [-0.4, 4.88, 28.22], [-3.78, 1.56, 27.63], [-8.29, 4.84, 6.57], [-6.02, 2.81, 6.57], [0.02, 1.28, 7.23], [-7.16, 3.82, 7.63], [-8.27, 2.3, 8.21], [-6.14, 0.25, 8.21], [-6.09, 2.81, 9.35], [-8.21, 4.83, 9.34], [-7.2, 1.28, 9.85], [-4.74, 3.82, 10.54], [-5.95, 0.46, 10.98], [-8.45, 2.09, 10.98], [-8.4, 4.61, 12.23], [-5.9, 3.02, 12.23], [0.03, 1.27, 12.63], [-7.15, 3.82, 13.38], [-8.24, 2.23, 13.83], [-6.17, 0.31, 13.83], [-6.11, 2.86, 15.02], [-8.19, 4.78, 15.02], [-7.2, 1.27, 15.47], [-4.74, 3.82, 16.23], [-5.95, 0.47, 16.62], [-8.45, 2.07, 16.62], [-8.4, 4.61, 17.91], [-5.9, 3.02, 17.91], [0.03, 1.27, 18.3], [-7.15, 3.82, 19.06], [-8.24, 2.23, 19.5], [-6.17, 0.31, 19.5], [-6.11, 2.86, 20.7], [-8.19, 4.78, 20.7], [-7.2, 1.27, 21.14], [-4.74, 3.82, 21.9], [-5.95, 0.47, 22.29], [-8.45, 2.07, 22.29], [-8.45, 4.65, 23.58], [-5.95, 3.01, 23.5], [-0.08, 1.22, 24.03], [-7.16, 3.83, 24.67], [-8.39, 2.33, 25.25], [-6.02, 0.17, 25.28], [-6.22, 2.74, 26.21], [-8.21, 4.79, 26.26], [-7.19, 1.18, 26.81], [-4.51, 3.34, 27.02], [-6.15, 5.06, 28.12], [-8.39, 2.33, 28.15], [-8.52, 2.34, 45.27], [-8.48, 4.06, 43.12], [-0.47, 3.23, 42.01], [-8.52, 2.39, 40.73], [-8.48, 4.09, 39.44], [-0.47, 3.26, 38.34], [-8.5, 2.46, 36.32], [-0.47, 3.26, 34.3], [-8.49, 4.08, 33.21], [-8.52, 2.37, 31.92], [-0.48, 3.2, 30.62], [-8.57, 3.98, 29.55], [-2.1, 2.34, 45.27], [-2.06, 4.06, 43.12], [-3.68, 3.23, 42.01], [-2.09, 2.39, 40.73], [-2.06, 4.09, 39.44], [-3.68, 3.26, 38.34], [-2.08, 2.46, 36.32], [-3.68, 3.26, 34.3], [-2.05, 4.08, 33.21], [-2.08, 2.39, 31.89], [-3.67, 3.26, 30.59], [-2.01, 4.08, 29.44], [-0.44, 4.88, 45.27], [-0.5, 1.52, 43.12], [-2.13, 0.69, 42.01], [-0.44, 4.93, 40.73], [-0.5, 1.55, 39.44], [-2.12, 0.72, 38.34], [-0.42, 5.01, 36.32], [-2.13, 0.71, 34.3], [-0.51, 1.54, 33.2], [-0.44, 4.93, 31.9], [-2.11, 0.66, 30.63], [-0.49, 1.45, 29.46], [-5.31, 2.34, 45.27], [-5.27, 4.06, 43.12], [-6.89, 3.23, 42.01], [-5.3, 2.39, 40.73], [-5.27, 4.09, 39.44], [-6.89, 3.26, 38.34], [-5.29, 2.46, 36.32], [-6.89, 3.26, 34.3], [-5.27, 4.09, 33.22], [-5.31, 2.39, 31.94], [-6.92, 3.22, 30.64], [-5.38, 4.13, 29.68], [-3.65, 4.88, 45.27], [-3.72, 1.52, 43.12], [-5.34, 0.69, 42.01], [-3.65, 4.93, 40.73], [-3.72, 1.55, 39.44], [-5.34, 0.72, 38.34], [-3.64, 5.01, 36.32], [-5.34, 0.71, 34.3], [-3.71, 1.55, 33.21], [-3.62, 4.93, 31.92], [-5.32, 0.72, 30.69], [-3.71, 1.54, 29.6], [-6.87, 4.88, 45.27], [-6.93, 1.52, 43.12], [-8.55, 0.69, 42.01], [-6.86, 4.93, 40.73], [-6.93, 1.55, 39.44], [-8.55, 0.72, 38.34], [-6.85, 5.01, 36.32], [-8.55, 0.71, 34.3], [-6.93, 1.54, 33.21], [-6.89, 4.93, 31.94], [-8.55, 0.64, 30.61], [-7.0, 1.47, 29.52]], "relaxed_positions_A": [[-3.47, 4.84, 6.57], [-1.2, 2.81, 6.57], [-4.8, 1.28, 7.23], [-2.34, 3.82, 7.63], [-3.46, 2.3, 8.21], [-1.32, 0.25, 8.21], [-1.28, 2.81, 9.35], [-3.4, 4.83, 9.34], [-2.38, 1.28, 9.85], [-9.56, 3.82, 10.54], [-1.13, 0.46, 10.98], [-3.64, 2.09, 10.98], [-3.59, 4.61, 12.23], [-1.08, 3.02, 12.23], [-4.79, 1.27, 12.63], [-2.33, 3.82, 13.38], [-3.42, 2.23, 13.83], [-1.35, 0.31, 13.83], [-1.3, 2.86, 15.02], [-3.37, 4.78, 15.02], [-2.38, 1.27, 15.47], [0.08, 3.82, 16.23], [-1.13, 0.47, 16.62], [-3.64, 2.07, 16.62], [-3.59, 4.61, 17.91], [-1.08, 3.02, 17.91], [-4.79, 1.27, 18.3], [-2.33, 3.82, 19.06], [-3.42, 2.23, 19.5], [-1.35, 0.31, 19.5], [-1.3, 2.86, 20.7], [-3.37, 4.78, 20.7], [-2.38, 1.27, 21.14], [0.08, 3.82, 21.9], [-1.13, 0.47, 22.29], [-3.64, 2.07, 22.29], [-3.55, 4.7, 23.61], [-1.14, 2.88, 23.35], [-4.87, 1.28, 23.95], [-2.34, 3.58, 24.55], [-3.73, 2.46, 25.18], [-1.14, 4.86, 25.37], [-1.27, 2.2, 25.8], [-2.7, 4.13, 27.37], [-2.12, 0.91, 27.09], [-0.01, 3.44, 26.76], [-0.42, 4.91, 28.22], [-3.8, 1.6, 27.61], [-8.29, 4.84, 6.57], [-6.02, 2.81, 6.57], [0.02, 1.28, 7.23], [-7.16, 3.82, 7.63], [-8.27, 2.3, 8.21], [-6.14, 0.25, 8.21], [-6.09, 2.81, 9.35], [-8.21, 4.83, 9.34], [-7.2, 1.28, 9.85], [-4.74, 3.82, 10.54], [-5.95, 0.46, 10.98], [-8.45, 2.09, 10.98], [-8.4, 4.61, 12.23], [-5.9, 3.02, 12.23], [0.03, 1.27, 12.63], [-7.15, 3.82, 13.38], [-8.24, 2.23, 13.83], [-6.17, 0.31, 13.83], [-6.11, 2.86, 15.02], [-8.19, 4.78, 15.02], [-7.2, 1.27, 15.47], [-4.74, 3.82, 16.23], [-5.95, 0.47, 16.62], [-8.45, 2.07, 16.62], [-8.4, 4.61, 17.91], [-5.9, 3.02, 17.91], [0.03, 1.27, 18.3], [-7.15, 3.82, 19.06], [-8.24, 2.23, 19.5], [-6.17, 0.31, 19.5], [-6.11, 2.86, 20.7], [-8.19, 4.78, 20.7], [-7.2, 1.27, 21.14], [-4.74, 3.82, 21.9], [-5.95, 0.47, 22.29], [-8.45, 2.07, 22.29], [-8.45, 4.64, 23.57], [-5.95, 3.02, 23.48], [-0.08, 1.22, 24.09], [-7.15, 3.82, 24.68], [-8.4, 2.34, 25.23], [-5.99, 0.14, 25.28], [-6.2, 2.7, 26.16], [-8.2, 4.8, 26.25], [-7.19, 1.2, 26.84], [-4.58, 3.45, 27.02], [-6.09, 5.03, 28.1], [-8.46, 2.37, 28.16], [-8.55, 2.34, 45.27], [-8.51, 4.07, 43.12], [-0.5, 3.24, 42.01], [-8.54, 2.39, 40.73], [-8.51, 4.1, 39.44], [-0.49, 3.26, 38.34], [-8.53, 2.47, 36.32], [-0.5, 3.26, 34.3], [-8.52, 4.09, 33.2], [-8.55, 2.38, 31.93], [-0.5, 3.22, 30.59], [-8.57, 3.99, 29.56], [-2.13, 2.34, 45.27], [-2.09, 4.07, 43.12], [-3.71, 3.24, 42.01], [-2.12, 2.39, 40.73], [-2.09, 4.1, 39.44], [-3.71, 3.26, 38.34], [-2.11, 2.47, 36.32], [-3.71, 3.26, 34.3], [-2.08, 4.09, 33.19], [-2.1, 2.4, 31.89], [-3.69, 3.27, 30.58], [-2.04, 4.12, 29.44], [-0.47, 4.88, 45.27], [-0.53, 1.52, 43.12], [-2.15, 0.69, 42.01], [-0.46, 4.94, 40.73], [-0.53, 1.55, 39.44], [-2.15, 0.72, 38.34], [-0.45, 5.01, 36.32], [-2.15, 0.72, 34.3], [-0.54, 1.54, 33.2], [-0.47, 4.94, 31.91], [-2.14, 0.69, 30.62], [-0.47, 1.45, 29.49], [-5.34, 2.34, 45.27], [-5.3, 4.07, 43.12], [-6.92, 3.24, 42.01], [-5.33, 2.39, 40.73], [-5.3, 4.1, 39.44], [-6.92, 3.26, 38.34], [-5.32, 2.47, 36.32], [-6.92, 3.26, 34.3], [-5.29, 4.1, 33.2], [-5.34, 2.39, 31.95], [-6.95, 3.23, 30.64], [-5.41, 4.12, 29.67], [-3.68, 4.88, 45.27], [-3.74, 1.52, 43.12], [-5.37, 0.69, 42.01], [-3.68, 4.94, 40.73], [-3.74, 1.55, 39.44], [-5.36, 0.72, 38.34], [-3.66, 5.01, 36.32], [-5.36, 0.72, 34.3], [-3.74, 1.55, 33.2], [-3.65, 4.94, 31.92], [-5.34, 0.72, 30.69], [-3.75, 1.56, 29.57], [-6.89, 4.88, 45.27], [-6.95, 1.52, 43.12], [-8.58, 0.69, 42.01], [-6.89, 4.94, 40.73], [-6.95, 1.55, 39.44], [-8.58, 0.72, 38.34], [-6.87, 5.01, 36.32], [-8.58, 0.72, 34.3], [-6.96, 1.55, 33.19], [-6.91, 4.93, 31.96], [-8.57, 0.67, 30.62], [-6.99, 1.48, 29.52]], "largest_force_eV_per_A": 0.067}, "notes_on_the_results": {"warnings": ["The joined cell has rearranged, moving an atom of O in ScNbO₄ by 1.4 Å, and another search could end elsewhere."]}, "run_times": ["structure search with the learned potential PET-MAD and D3 (168 atoms): 437 s on 16 vCPUs (AMD EPYC).", "r²SCAN+rVV10 potentials and edges of a bulk crystal in our DFT code (12 atoms): 5 s on 16 vCPUs (AMD EPYC).", "HSE06 band edges of a bulk crystal in our DFT code (12 atoms): 7 s on 16 vCPUs (AMD EPYC).", "r²SCAN+rVV10 relaxation of a slab in our DFT code, 3 runs (72 to 168 atoms): 41 to 880 s each on 16 vCPUs (AMD EPYC, Intel Xeon).", "r²SCAN+rVV10 single point of a slab in our DFT code, 3 runs (72 to 168 atoms): 61 to 970 s each on 16 vCPUs (AMD EPYC, Intel Xeon)."]}